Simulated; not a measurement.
{"formula": "Lu2Ge2O7", "space_group": "Fd-3m", "property": "Bader charges", "method": {"name": "r²SCAN, with Bader's analysis of the density", "program": "our DFT code", "known_error": "In our tests on over 100 crystals, our DFT code's and VASP's mean charges of an element differed by 0.01 e in the median, and by about 0.3 e at most, in perchlorates, where our DFT code's match a calculation with all the electrons."}, "notes": ["Sites are numbered by element in the order of the structure's list, and are given only where an element's atoms differ by 0.05 e or more.", "A Bader charge is not an oxidation state: in a salt it's usually smaller, and in an alloy it also counts how the atoms share the space.", "Our own script averages the atoms' charges, and gives any maximum of the density on a bond between two like atoms of a non-metal or metalloid to those atoms.", "The remaining notes are on the crystal's structure and ground state.", "The gap in r²SCAN is typically 20 to 30% too narrow, by our tests."], "structure": {"origin_choice": 2, "cell": {"a": 9.815}, "sites": [["Lu", "16c", 0, 0, 0], ["Ge", "16d", 0.5, 0.5, 0.5], ["O", "8a", 0.125, 0.125, 0.125], ["O", "48f", 0.4218, 0.125, 0.125]], "relaxed_in": "r²SCAN", "starting_structure": "a guess, made by putting other elements into another crystal's structure, and relaxing or resizing it with learned potentials"}, "values": {"mean_charges_e": {"Lu": 2.23, "Ge": 2.56, "O": -1.37}, "charges_of_unlike_sites_e": {"O1": -1.43, "O2": -1.36}, "mean_basin_volumes_Å3": {"Lu": 11.4, "Ge": 6.1, "O": 11.9}}, "ground_state": {"method": "r²SCAN", "program": "our DFT code", "energy_above_hull_meV_per_atom": 0, "magnetic_order": "none"}, "run_times": {"this_property": ["Our DFT code, r²SCAN single point with Bader charges (22 atoms, 6×6×6 k-mesh): 24 s on 4 vCPUs (AMD EPYC)."]}}